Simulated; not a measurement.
{"material": "amorphous Si₅₄Sr₃₁Ti₈Ta₇ oxide", "family": "silicate, aluminate and oxynitride glasses", "design": {"Al": 0, "Mg": 0, "Sr": 31, "La": 0, "Y": 0, "Sc": 0, "Ta": 7, "Ti": 8, "nitrogen": 0}, "nominal_atomic_percent": {"Si": 19.82, "Sr": 11.38, "Ti": 2.94, "Ta": 2.57, "O": 63.3}, "method": "One small cell of this glass, which a learned potential quenched from the melt. r²SCAN in the DFT code relaxed the atoms without spin, in a cell whose volume the potential had set, and HSE06 was run on the result. A gap lies between a cell's highest filled and lowest empty levels at Γ, so tail and defect states count. The formation energy is from the elements' crystals and O₂ and N₂ molecules, with no correction. The quench is many orders of magnitude faster than any real melt's, and the glass has no hydrogen or pores, so a deposited film may be denser or lighter. This composition may crystallise or unmix when it is really melted.", "check_against_measurements": "None of these values has been checked against measurements.", "atoms_in_the_cell": {"O": 52, "Si": 16, "Sr": 9, "Ta": 2, "Ti": 3}, "shows_crystalline_order": false, "formation_energy_ev_per_atom": -3.091, "r2scan_gap_ev": 3.237, "hse06_gap_ev": 4.585, "relaxation": {"converged": true, "steps": 12, "energy_change_ev": -0.234, "largest_force_left_ev_per_angstrom": 0.029}, "structure_from_the_learned_potential": {"cubic_cell_side_angstrom": 10.66, "positions_angstrom": {"O": [[6.316, 3.936, 6.947], [3.334, 5.516, 3.587], [9.375, 2.696, 7.813], [10.049, 6.583, 0.296], [8.078, 1.008, 2.057], [0.389, 9.981, 6.443], [5.724, 9.091, 5.845], [8.386, 9.508, 6.578], [0.671, 4.356, 0.168], [5.54, 1.026, 5.457], [1.185, 9.583, 3.959], [9.384, 1.621, 10.444], [10.116, 8.064, 8.04], [2.559, 3.017, 2.705], [8.795, 9.761, 0.298], [9.827, 8.238, 2.32], [8.613, 4.461, 10.659], [3.281, 7.898, 4.715], [7.266, 1.645, 8.908], [3.003, 5.288, 10.2], [7.233, 7.232, 1.735], [3.768, 0.265, 1.664], [1.825, 0.292, 9.274], [7.715, 9.165, 4.139], [2.013, 7.52, 2.405], [7.389, 7.11, 5.942], [4.707, 2.377, 8.27], [1.288, 7.39, 6.297], [4.807, 4.337, 1.327], [8.092, 2.333, 5.418], [0.074, 2.305, 5.489], [4.324, 3.541, 5.003], [5.387, 0.839, 10.363], [3.74, 9.37, 10.091], [9.936, 4.832, 2.385], [6.676, 4.703, 4.284], [10.624, 0.316, 1.853], [0.901, 5.828, 8.551], [9.512, 0.118, 8.4], [1.238, 9.086, 0.371], [5.741, 9.229, 1.016], [1.866, 3.229, 8.918], [7.764, 7.468, 9.675], [3.968, 5.006, 7.453], [4.78, 7.505, 2.712], [5.542, 4.484, 9.521], [5.398, 10.595, 7.882], [5.735, 2.521, 3.156], [9.512, 4.632, 5.913], [3.312, 10.245, 6.175], [5.066, 6.728, 0.209], [2.004, 8.285, 8.629]], "Si": [[4.544, 5.211, 10.636], [9.424, 3.037, 6.138], [1.643, 4.676, 9.517], [7.324, 8.686, 5.622], [3.279, 7.117, 3.285], [0.954, 7.326, 7.884], [9.926, 4.991, 0.764], [2.146, 9.466, 9.747], [5.038, 3.99, 7.997], [5.688, 7.627, 1.376], [4.942, 10.451, 6.321], [9.794, 9.551, 7.389], [5.698, 1.197, 8.809], [9.215, 0.493, 1.036], [8.902, 1.527, 8.864], [4.558, 10.27, 0.462]], "Sr": [[6.965, 2.993, 0.938], [5.019, 6.17, 5.677], [8.472, 6.274, 3.857], [9.615, 0.27, 4.266], [0.959, 4.322, 4.095], [8.446, 5.644, 8.163], [1.72, 1.812, 0.626], [5.987, 0.047, 3.165], [1.867, 1.557, 7.256]], "Ta": [[8.662, 7.869, 0.521], [6.216, 3.065, 5.041]], "Ti": [[0.786, 8.958, 2.162], [1.945, 9.007, 5.5], [4.098, 3.726, 3.077]]}}, "structure_relaxed_by_dft": {"cubic_cell_side_angstrom": 10.66, "positions_angstrom": {"O": [[6.302, 3.986, 6.969], [3.244, 5.524, 3.528], [9.365, 2.641, 7.806], [10.032, 6.622, 0.301], [8.111, 1.018, 2.081], [0.35, 9.935, 6.408], [5.701, 9.14, 5.786], [8.343, 9.512, 6.624], [0.686, 4.413, 0.197], [5.492, 1.087, 5.495], [1.213, 9.555, 3.941], [9.33, 1.625, 10.433], [10.109, 8.032, 8.025], [2.581, 2.958, 2.795], [8.765, 9.782, 0.315], [9.924, 8.261, 2.324], [8.633, 4.482, 10.651], [3.252, 7.886, 4.682], [7.254, 1.521, 8.832], [3.02, 5.303, 10.208], [7.29, 7.25, 1.708], [3.772, 0.252, 1.68], [1.941, 0.306, 9.295], [7.75, 9.106, 4.175], [2.15, 7.635, 2.277], [7.335, 7.114, 6.009], [4.736, 2.367, 8.314], [1.266, 7.353, 6.263], [4.783, 4.324, 1.343], [8.087, 2.347, 5.416], [0.069, 2.306, 5.49], [4.372, 3.681, 4.983], [5.355, 0.767, 10.358], [3.707, 9.257, 10.178], [9.907, 4.879, 2.388], [6.773, 4.735, 4.318], [10.66, 0.347, 1.809], [0.933, 5.849, 8.553], [9.582, 0.077, 8.426], [1.126, 9.073, 0.255], [5.737, 9.212, 1.076], [1.837, 3.243, 8.948], [7.778, 7.503, 9.615], [3.9, 4.923, 7.501], [4.864, 7.424, 2.771], [5.548, 4.496, 9.536], [5.288, 10.55, 7.881], [5.749, 2.546, 3.187], [9.506, 4.62, 5.957], [3.281, 10.266, 6.121], [5.11, 6.711, 0.237], [2.015, 8.337, 8.525]], "Si": [[4.556, 5.206, 10.657], [9.418, 3.024, 6.142], [1.652, 4.7, 9.535], [7.296, 8.681, 5.658], [3.304, 7.123, 3.241], [0.957, 7.324, 7.855], [9.93, 5.03, 0.768], [2.153, 9.444, 9.718], [5.035, 3.974, 8.024], [5.719, 7.611, 1.409], [4.905, 10.478, 6.299], [9.776, 9.518, 7.38], [5.673, 1.133, 8.81], [9.226, 0.506, 1.034], [8.887, 1.471, 8.849], [4.54, 10.218, 0.49]], "Sr": [[7.019, 3.042, 0.992], [4.921, 6.147, 5.742], [8.506, 6.383, 3.893], [9.655, 0.237, 4.256], [0.929, 4.309, 4.093], [8.338, 5.607, 8.114], [1.814, 1.838, 0.588], [5.968, 0.045, 3.208], [1.821, 1.563, 7.29]], "Ta": [[8.654, 7.89, 0.453], [6.25, 3.131, 5.015]], "Ti": [[0.828, 8.98, 2.075], [1.938, 9.003, 5.471], [4.083, 3.741, 3.098]]}}, "run_times": ["a learned potential's quench at 7 K/ps in LAMMPS, 4 melts to a run, 4 runs (398 to 400 atoms): 2,957 to 3,375 s each on 4 vCPUs (AMD EPYC).", "a learned potential's quench of 6 small cells in LAMMPS (79 atoms): 182 s on 4 vCPUs (AMD EPYC).", "r²SCAN relaxation, 6 runs (79 to 82 atoms): 48 to 111 s each on 16 vCPUs (AMD EPYC, Intel Xeon).", "r²SCAN single point, 6 runs (79 to 82 atoms): 6 to 14 s each on 16 vCPUs (AMD EPYC, Intel Xeon).", "HSE06 single point, 6 runs (79 to 82 atoms): 13 to 31 s each on 16 vCPUs (AMD EPYC, Intel Xeon)."]}